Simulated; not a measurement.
{"series": "Zn clusters on 4H-SiC(0001), with one H on each top Si atom", "what_changes": "the number of atoms", "about": "These values are gathered from the members' own records, and the series may have further members that aren't given here. A pair of members is compared in the methods that have both. The methods disagree on it if two put it in opposite orders, each by more than any stated margin, and it's otherwise too close to tell if one is within that margin. Signs are counted likewise. A percentage is null where the mean size is within the margin. Agreement between methods doesn't show that they're right.", "quantities": [{"quantity": "binding of the last atom, against a lone adatom, in eV", "methods_and_checks": ["Slab DFT in our DFT code, on the lowest flat and heaped clusters that a search with learned potentials and DFT found. Each semilocal method relaxed those, and any hybrid's or VASP's values are single points. A positive binding is a gain. One that breaks or much stretches a bond of the slab counts as reacted, and is used only where no other was found, or where most clusters react. A cluster is heaped if an atom sits on top of others, or stands over 1.2 Å above one and clearly further from the slab, so an upright one counts. Any other is called flat, and can be tilted, puckered or even three-dimensional. Either may be a saddle. This method missed our own marks against measurements. In r²SCAN+rVV10, dimers' binding on metals had a median error of 47% (0.09 eV; always guessing the measured median gives 34%), too strong in 6 of 14, with the right sign in 10 of 11 changes over 0.1 eV. Lone atoms' binding, nearly all on metals, had a median error of 26% (0.53 eV; always guessing the measured median gives 15%), too strong in 21 of 26, with the right sign in 48 of 62 changes over 0.1 eV. Whether the flat cluster of six is the lower gave the observed wetting in 50 of 59 pairs, and wrongly said 'wets' in 9 and 'does not wet' in 0, while guessing that metals alone are wetted gets 50. No nitride, silica or passivated face was among these. The search can miss a form's lowest cluster, and the slab, its mesh or a sheet's cell can be too small. A search of twice the effort from another seed, on 25 random pairs whose surface mostly stays intact, ended over 0.1 eV lower for 8 of 129 structures and as much higher for 1 (by at most 1.2 eV, or 11% of that one's binding against free atoms). It found 6 forms that the first hadn't, and missed 3. With a denser mesh (and a metal one layer thicker) or a wider sheet, the binding per atom of 12 clusters of four against free atoms moved by at most 0.09 eV (2%). Heaped less flat moved by at most 0.11 eV (10% of its mean size), but for one case whose new search missed the lowest heap, by 2.0 eV."], "members": [{"member": "2 atoms", "note": "Its own record lists doubts.", "r²SCAN+rVV10": 0.14, "PBEsol": 0.17, "rev-vdW-DF2": 0.05, "HSE06+D3(BJ)": 0.11}, {"member": "3 atoms", "note": "Its own record lists doubts.", "r²SCAN+rVV10": 0.5, "PBEsol": 0.55, "rev-vdW-DF2": 0.2}, {"member": "4 atoms", "note": "Its own record lists doubts.", "r²SCAN+rVV10": 0.76, "PBEsol": 0.79, "rev-vdW-DF2": 0.37}, {"member": "5 atoms", "note": "Its own record lists doubts.", "r²SCAN+rVV10": 0.36, "PBEsol": 0.35, "rev-vdW-DF2": 0.17}, {"member": "6 atoms", "note": "Its own record lists doubts.", "r²SCAN+rVV10": 0.51, "PBEsol": 0.53, "rev-vdW-DF2": 0.21}], "agreement": {"margin": 0.05, "all methods": {"on_each_member's_sign": {"agree": 4, "disagree": 0, "too_close_to_tell": 1}, "on_each_pair's_order": {"agree": 7, "disagree": 0, "too_close_to_tell": 3}}, "PBEsol against r²SCAN+rVV10": {"on_each_member's_sign": {"agree": 5, "disagree": 0}, "on_each_pair's_order": {"agree": 9, "disagree": 0, "too_close_to_tell": 1}, "mean_difference": 0.024, "mean_absolute_difference_as_percent_of_the_mean_size": 6.2, "mean_absolute_difference_in_changes_between_members_as_percent_of_their_mean_size": 9.4}, "rev-vdW-DF2 against r²SCAN+rVV10": {"on_each_member's_sign": {"agree": 4, "disagree": 0, "too_close_to_tell": 1}, "on_each_pair's_order": {"agree": 7, "disagree": 0, "too_close_to_tell": 3}, "mean_difference": -0.254, "mean_absolute_difference_as_percent_of_the_mean_size": 55.9, "mean_absolute_difference_in_changes_between_members_as_percent_of_their_mean_size": 51.1}}}, {"quantity": "energy per atom over the bulk metal, in eV", "methods_and_checks": ["Slab DFT in our DFT code, on the lowest flat and heaped clusters that a search with learned potentials and DFT found. Each semilocal method relaxed those, and any hybrid's or VASP's values are single points. A positive binding is a gain. One that breaks or much stretches a bond of the slab counts as reacted, and is used only where no other was found, or where most clusters react. A cluster is heaped if an atom sits on top of others, or stands over 1.2 Å above one and clearly further from the slab, so an upright one counts. Any other is called flat, and can be tilted, puckered or even three-dimensional. Either may be a saddle. This method missed our own marks against measurements. In r²SCAN+rVV10, dimers' binding on metals had a median error of 47% (0.09 eV; always guessing the measured median gives 34%), too strong in 6 of 14, with the right sign in 10 of 11 changes over 0.1 eV. Lone atoms' binding, nearly all on metals, had a median error of 26% (0.53 eV; always guessing the measured median gives 15%), too strong in 21 of 26, with the right sign in 48 of 62 changes over 0.1 eV. Whether the flat cluster of six is the lower gave the observed wetting in 50 of 59 pairs, and wrongly said 'wets' in 9 and 'does not wet' in 0, while guessing that metals alone are wetted gets 50. No nitride, silica or passivated face was among these. The search can miss a form's lowest cluster, and the slab, its mesh or a sheet's cell can be too small. A search of twice the effort from another seed, on 25 random pairs whose surface mostly stays intact, ended over 0.1 eV lower for 8 of 129 structures and as much higher for 1 (by at most 1.2 eV, or 11% of that one's binding against free atoms). It found 6 forms that the first hadn't, and missed 3. With a denser mesh (and a metal one layer thicker) or a wider sheet, the binding per atom of 12 clusters of four against free atoms moved by at most 0.09 eV (2%). Heaped less flat moved by at most 0.11 eV (10% of its mean size), but for one case whose new search missed the lowest heap, by 2.0 eV."], "members": [{"member": "2 atoms", "note": "Its own record lists doubts.", "r²SCAN+rVV10": 1.53, "PBEsol": 1.45, "rev-vdW-DF2": 0.99}, {"member": "3 atoms", "note": "Its own record lists doubts.", "r²SCAN+rVV10": 1.38, "PBEsol": 1.3, "rev-vdW-DF2": 0.93}, {"member": "4 atoms", "note": "Its own record lists doubts.", "r²SCAN+rVV10": 1.25, "PBEsol": 1.16, "rev-vdW-DF2": 0.86}, {"member": "5 atoms", "note": "Its own record lists doubts.", "r²SCAN+rVV10": 1.24, "PBEsol": 1.17, "rev-vdW-DF2": 0.85}, {"member": "6 atoms", "note": "Its own record lists doubts.", "r²SCAN+rVV10": 1.22, "PBEsol": 1.14, "rev-vdW-DF2": 0.84}], "agreement": {"margin": 0.04, "all methods": {"on_each_member's_sign": {"agree": 5, "disagree": 0}, "on_each_pair's_order": {"agree": 7, "disagree": 0, "too_close_to_tell": 3}}, "PBEsol against r²SCAN+rVV10": {"on_each_member's_sign": {"agree": 5, "disagree": 0}, "on_each_pair's_order": {"agree": 7, "disagree": 0, "too_close_to_tell": 3}, "mean_difference": -0.08, "mean_absolute_difference_as_percent_of_the_mean_size": 6.0, "mean_absolute_difference_in_changes_between_members_as_percent_of_their_mean_size": 5.3}, "rev-vdW-DF2 against r²SCAN+rVV10": {"on_each_member's_sign": {"agree": 5, "disagree": 0}, "on_each_pair's_order": {"agree": 7, "disagree": 0, "too_close_to_tell": 3}, "mean_difference": -0.43, "mean_absolute_difference_as_percent_of_the_mean_size": 32.5, "mean_absolute_difference_in_changes_between_members_as_percent_of_their_mean_size": 50.0}}}, {"quantity": "heaped less flat, for the whole cluster (positive if flat is lower), in eV", "methods_and_checks": ["Slab DFT in our DFT code, on the lowest flat and heaped clusters that a search with learned potentials and DFT found. Each semilocal method relaxed those, and any hybrid's or VASP's values are single points. A positive binding is a gain. One that breaks or much stretches a bond of the slab counts as reacted, and is used only where no other was found, or where most clusters react. A cluster is heaped if an atom sits on top of others, or stands over 1.2 Å above one and clearly further from the slab, so an upright one counts. Any other is called flat, and can be tilted, puckered or even three-dimensional. Either may be a saddle. This method missed our own marks against measurements. In r²SCAN+rVV10, dimers' binding on metals had a median error of 47% (0.09 eV; always guessing the measured median gives 34%), too strong in 6 of 14, with the right sign in 10 of 11 changes over 0.1 eV. Lone atoms' binding, nearly all on metals, had a median error of 26% (0.53 eV; always guessing the measured median gives 15%), too strong in 21 of 26, with the right sign in 48 of 62 changes over 0.1 eV. Whether the flat cluster of six is the lower gave the observed wetting in 50 of 59 pairs, and wrongly said 'wets' in 9 and 'does not wet' in 0, while guessing that metals alone are wetted gets 50. No nitride, silica or passivated face was among these. The search can miss a form's lowest cluster, and the slab, its mesh or a sheet's cell can be too small. A search of twice the effort from another seed, on 25 random pairs whose surface mostly stays intact, ended over 0.1 eV lower for 8 of 129 structures and as much higher for 1 (by at most 1.2 eV, or 11% of that one's binding against free atoms). It found 6 forms that the first hadn't, and missed 3. With a denser mesh (and a metal one layer thicker) or a wider sheet, the binding per atom of 12 clusters of four against free atoms moved by at most 0.09 eV (2%). Heaped less flat moved by at most 0.11 eV (10% of its mean size), but for one case whose new search missed the lowest heap, by 2.0 eV."], "members": [{"member": "3 atoms", "note": "Its own record lists doubts.", "r²SCAN+rVV10": 0.22, "PBEsol": 0.19, "rev-vdW-DF2": 0.14}, {"member": "4 atoms", "note": "Its own record lists doubts.", "r²SCAN+rVV10": -0.47, "PBEsol": -0.49, "rev-vdW-DF2": -0.25, "HSE06+D3(BJ)": -0.17}, {"member": "5 atoms", "note": "Its own record lists doubts.", "r²SCAN+rVV10": -0.34, "PBEsol": -0.3, "rev-vdW-DF2": -0.19}, {"member": "6 atoms", "note": "Its own record lists doubts.", "r²SCAN+rVV10": -0.02, "PBEsol": -0.01, "rev-vdW-DF2": -0.04, "HSE06+D3(BJ)": 0.09}], "agreement": {"margin": 0.05, "all methods": {"on_each_member's_sign": {"agree": 3, "disagree": 0, "too_close_to_tell": 1}, "on_each_pair's_order": {"agree": 6, "disagree": 0}}, "PBEsol against r²SCAN+rVV10": {"on_each_member's_sign": {"agree": 3, "disagree": 0, "too_close_to_tell": 1}, "on_each_pair's_order": {"agree": 6, "disagree": 0}, "mean_difference": 0.0, "mean_absolute_difference_as_percent_of_the_mean_size": 9.5, "mean_absolute_difference_in_changes_between_members_as_percent_of_their_mean_size": 10.0}, "rev-vdW-DF2 against r²SCAN+rVV10": {"on_each_member's_sign": {"agree": 3, "disagree": 0, "too_close_to_tell": 1}, "on_each_pair's_order": {"agree": 6, "disagree": 0}, "mean_difference": 0.0675, "mean_absolute_difference_as_percent_of_the_mean_size": 44.8, "mean_absolute_difference_in_changes_between_members_as_percent_of_their_mean_size": 44.8}, "HSE06+D3(BJ) against r²SCAN+rVV10": {"on_each_member's_sign": {"agree": 1, "disagree": 0, "too_close_to_tell": 1}, "on_each_pair's_order": {"agree": 1, "disagree": 0}, "mean_difference": 0.205, "mean_absolute_difference_as_percent_of_the_mean_size": 83.7, "mean_absolute_difference_in_changes_between_members_as_percent_of_their_mean_size": 42.2}}}]}